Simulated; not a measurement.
{"material": "Fm-3m ZrO₂(110) on F-43m AlAs(110)", "family": "junctions of semiconductors and insulators", "design": {"substrate": "AlAs", "film": "ZrO2 Fm-3m", "fit": 1}, "method": "One abrupt interface between two stoichiometric slabs in vacuum, at 0 K, with the film strained to the substrate. Indices are on the axes of each space group's standard setting. Each crystal was relaxed beforehand in r²SCAN+rVV10 in VASP. The learned potential PET-MAD ranked its faces and endings, and with D3 chose the arrangement, and but for magnetic metals and some other magnets set the film's thinning and inner displacements and each slab's far face, which DFT holds as they are. r²SCAN+rVV10 in our DFT code (PAW, 480 eV, dipole correction) relaxed up to 6 Å on each side of the interface, and the same atoms of each slab alone, for up to three pairs of endings. The values are those of the pair with the highest work of separation less the cost of its two cuts, which is the potential's less what the bare slabs gain in DFT. Band edges are those of the unstrained bulk crystals in HSE06, plus any spin–orbit shift from r²SCAN in VASP, lined up by the atoms' potentials in each slab's middle, and followed to the interface along any field there.", "check_against_measurements": {"summary": "The valence offsets were compared with published measurements on 103 pairs, whatever face was measured, and the conduction offsets on 40, many of them derived from measured gaps. They were 0.91 and 0.93 eV off (root mean square). Half of the valence offsets were within 0.38 eV, but 19 missed by over 1 eV, and the worst by 3.9 eV. Sorted afterwards, those with a face that is said to be made neutral by a partly filled plane, or with a warning of a field, did no better than predicting no change, and those with a gap of over 6 eV were about 1.2 eV off. The work and the dipole are unchecked. About a fifth of the library was added after this comparison: most of its magnets, ordered alloys and semimetals, every crystal of over 24 atoms, and those with Pr, Nd or a noble gas.", "properties": {"valence offset": {"bar": "missed, with a mean error in a change of 0.92 eV, against a bar of 0.35 and 1.76 for predicting no change", "least_change_taken_as_resolved": "0.95 eV"}, "conduction offset": {"bar": "missed, with a mean error in a change of 0.70 eV, against a bar of 0.35 and 1.42 for predicting no change", "least_change_taken_as_resolved": "0.95 eV"}}}, "known_limit": "Our DFT code often warns that a k-mesh, which is shifted off Γ, lacks the crystal's symmetry. For 107 bulk crystals with that warning, the HSE06 gaps were within 0.1 eV of VASP's. Its effect on the slabs is untested.", "warnings": ["Nothing tests how far the two crystals would react in time, or whether this interface could be grown. Other faces, endings or oxygen contents can give very different values."], "caution": "Some of these results are doubtful; see the notes after them.", "substrate": {"formula": "AlAs", "space_group": "F-43m", "lattice_lengths_A": [5.667, 5.667, 5.667], "face": "(110)", "cells_in_the_ending": 1, "outer_planes_before_relaxing": "AlAs, AlAs at 2.0 Å", "on_the_relaxed_bare_face": "each element's outermost atom lies at a depth of 0.0 Å for As and 0.7 Å for Al", "hse06_gap_eV": 1.98, "r2scan_rvv10_gap_without_spin_orbit_coupling_eV": 1.76, "spin_orbit_coupling_included": true, "bare_ionisation_energy_eV": 5.74, "bare_electron_affinity_eV": 3.76}, "film": {"formula": "ZrO2", "space_group": "Fm-3m", "lattice_lengths_A": [5.081, 5.081, 5.081], "face": "(110)", "cells_in_the_ending": 1, "outer_planes_before_relaxing": "ZrO₂, ZrO₂ at 1.8 Å", "on_the_relaxed_bare_face": "each element's outermost atom lies at a depth of 0.0 Å for O and 0.2 Å for Zr", "note": "The lattice lengths are the unstrained crystal's, and the bare levels the strained film's.", "hse06_gap_eV": 5.0, "r2scan_rvv10_gap_without_spin_orbit_coupling_eV": 3.89, "spin_orbit_coupling_included": true, "bare_ionisation_energy_eV": 6.38, "bare_electron_affinity_eV": 1.39}, "fit": "4 cells of ZrO₂(110) on 3 of AlAs(110), with [1-10] along [1-1-2], in 68.1 Å² and 186 atoms; the film is strained by −3.4% and −3.4% in the plane and +3.0% along its normal", "values": {"valence_offset_eV": -3.15, "conduction_offset_eV": -0.13, "work_of_separation_J_per_m2": 1.25, "shortest_distance_across_A": 1.74, "interface_dipole_eV": -2.5, "alignment": "between types I and II, as the two conduction edges are nearly level"}, "standard_errors": {}, "definitions": {"valence_offset_eV": "The film's valence edge less the substrate's.", "conduction_offset_eV": "The film's conduction edge less the substrate's.", "work_of_separation_J_per_m2": "The energy to part the interface into two relaxed slabs, with the film still strained.", "shortest_distance_across_A": "The shortest distance between an atom of the substrate and one of the film.", "interface_dipole_eV": "How far joining raises the film's levels against the substrate's, from where a common vacuum level puts them."}, "search": ["the learned potential PET-MAD, with D3's dispersion, relaxed 32 placings, and has a work of separation of 1.37 J/m² for this one", "AlAs ends, before relaxing and in one cell of its face, in AlAs, AlAs at 2.0 Å", "ZrO₂ ends, before relaxing and in one cell of its face, in ZrO₂, ZrO₂ at 1.8 Å"], "other_endings": [], "bonding": "shortest distance across 1.74 Å (O–Al, the film's atom first); contacts within 1.17 times their covalent radii and 0.7 Å of both atoms' shortest: O–Al 2.9 per nm² at 1.74 Å, Zr–As 4.4 per nm² at 2.76–3.26 Å", "structure": {"cell_A": [[4.007, 5.667, 0.0], [-8.015, 5.667, 0.0], [0.0, 0.0, 51.2]], "symbols": "Al As Al As Al As Al As Al As Al As Al As Al As Al As Al As Al As Al As Al As Al As Al As Al As Al As Al As Al As Al As Al As Al As Al As Al As Al As Al As Al As Zr O O Zr O O Zr O O Zr O O Zr O O Zr O O Zr O O Zr O O Zr O O Zr O O Zr O O Zr O O Zr O O Zr O O Zr O O Zr O O Zr O O Zr O O Zr O O Zr O O Zr O O Zr O O Zr O O Zr O O Zr O O Zr O O Zr O O Zr O O Zr O O Zr O O Zr O O Zr O O Zr O O Zr O O Zr O O Zr O O Zr O O Zr O O Zr O O Zr O O Zr O O Zr O O Zr O O Zr O O", "substrate_atoms": 54, "positions_from_the_learned_potential_A": [[-4.01, 5.24, 7.49], [-2.01, 9.75, 6.81], [-2.0, 8.52, 8.93], [-4.01, 7.09, 9.05], [-4.01, 5.65, 11.05], [-2.0, 9.89, 11.01], [-2.0, 8.5, 13.03], [-4.01, 7.08, 13.03], [-4.01, 5.67, 15.04], [-6.01, 4.25, 15.04], [-2.0, 8.5, 17.04], [-4.01, 7.08, 17.04], [-4.01, 5.61, 19.02], [-2.03, 9.87, 19.08], [-2.05, 8.42, 21.15], [-4.04, 7.01, 20.97], [-4.16, 5.64, 23.02], [-2.02, 9.72, 23.22], [-4.01, 10.91, 7.49], [2.0, 4.08, 6.81], [2.0, 2.85, 8.93], [-0.0, 1.43, 9.05], [-4.01, 11.32, 11.05], [2.0, 4.22, 11.01], [2.0, 2.83, 13.03], [0.0, 1.42, 13.03], [0.0, 0.0, 15.04], [2.0, 4.25, 15.04], [2.0, 2.83, 17.04], [0.0, 1.42, 17.04], [3.99, 5.65, 19.02], [1.99, 4.24, 19.01], [-5.99, 8.43, 20.99], [-0.05, 1.43, 21.02], [-4.02, 10.82, 22.47], [2.01, 3.94, 23.06], [-0.0, 5.24, 7.49], [-2.01, 4.08, 6.81], [-2.0, 2.85, 8.93], [-0.0, 7.09, 9.05], [0.0, 5.65, 11.05], [-2.0, 4.22, 11.01], [-2.0, 2.83, 13.03], [-0.0, 7.08, 13.03], [-0.0, 5.67, 15.04], [-2.0, 4.25, 15.04], [-2.0, 2.83, 17.04], [0.0, 7.08, 17.04], [0.01, 5.69, 19.05], [-1.97, 4.24, 19.06], [-2.0, 2.94, 21.19], [0.05, 7.15, 21.0], [0.25, 5.65, 22.92], [-1.94, 4.48, 23.12], [-1.41, 4.67, 44.12], [0.59, 5.38, 44.38], [2.61, 3.95, 44.39], [1.6, 4.67, 42.65], [1.61, 2.54, 42.49], [-0.42, 3.97, 42.48], [-1.4, 4.66, 40.58], [0.62, 5.36, 40.64], [2.59, 3.96, 40.64], [1.6, 4.67, 38.8], [1.62, 2.53, 38.8], [-0.42, 3.97, 38.8], [-1.41, 4.67, 36.95], [0.62, 5.36, 36.95], [2.58, 3.97, 36.95], [1.6, 4.67, 35.1], [1.62, 2.53, 35.1], [-0.42, 3.97, 35.1], [-1.41, 4.67, 33.25], [0.62, 5.36, 33.25], [2.58, 3.97, 33.25], [1.6, 4.67, 31.4], [1.62, 2.53, 31.4], [-0.42, 3.97, 31.4], [-1.41, 4.71, 29.61], [0.61, 5.35, 29.6], [2.6, 3.98, 29.58], [1.63, 4.64, 27.84], [1.52, 2.55, 27.79], [-0.35, 4.22, 27.43], [-1.72, 4.66, 25.9], [0.69, 6.68, 24.24], [2.45, 4.14, 25.96], [-5.42, 7.5, 44.12], [-3.42, 8.21, 44.38], [-1.39, 6.78, 44.39], [-2.41, 7.5, 42.65], [-2.4, 5.37, 42.49], [-4.43, 6.81, 42.48], [-5.41, 7.5, 40.58], [-3.39, 8.19, 40.64], [-1.41, 6.8, 40.64], [-2.41, 7.5, 38.8], [-2.39, 5.36, 38.8], [-4.43, 6.8, 38.8], [-5.41, 7.5, 36.95], [-3.39, 8.2, 36.95], [-1.42, 6.8, 36.95], [-2.41, 7.5, 35.1], [-2.39, 5.36, 35.1], [-4.43, 6.8, 35.1], [-5.41, 7.5, 33.25], [-3.39, 8.2, 33.25], [-1.42, 6.8, 33.25], [-2.41, 7.5, 31.4], [-2.39, 5.36, 31.4], [-4.43, 6.8, 31.4], [-5.46, 7.5, 29.58], [-3.42, 8.21, 29.39], [-1.43, 6.79, 29.61], [-2.48, 7.52, 27.56], [-2.46, 5.4, 27.81], [-4.61, 6.69, 27.47], [-5.41, 7.67, 25.76], [-3.41, 8.34, 25.95], [-1.34, 6.65, 25.95], [0.59, 7.5, 44.12], [-1.41, 2.55, 44.38], [0.61, 1.11, 44.39], [-0.41, 1.84, 42.65], [3.61, 5.37, 42.49], [1.58, 6.81, 42.48], [0.6, 7.5, 40.58], [-1.38, 2.52, 40.64], [0.59, 1.13, 40.64], [-0.4, 1.83, 38.8], [3.62, 5.36, 38.8], [1.58, 6.8, 38.8], [0.6, 7.5, 36.95], [-1.39, 2.53, 36.95], [0.58, 1.14, 36.95], [-0.4, 1.83, 35.1], [3.62, 5.36, 35.1], [1.58, 6.8, 35.1], [0.6, 7.5, 33.25], [-1.39, 2.53, 33.25], [0.58, 1.14, 33.25], [-0.4, 1.83, 31.4], [3.62, 5.36, 31.4], [1.58, 6.8, 31.4], [0.55, 7.48, 29.57], [-1.4, 2.56, 29.33], [0.58, 1.13, 29.63], [-0.44, 1.91, 27.52], [3.58, 5.49, 27.78], [1.37, 6.68, 27.51], [0.5, 7.65, 25.88], [-1.47, 2.59, 25.9], [-7.24, 6.67, 25.79], [-3.41, 10.33, 44.12], [-5.42, 5.38, 44.38], [-3.4, 3.95, 44.39], [-4.42, 4.67, 42.65], [-0.4, 8.2, 42.49], [-2.43, 9.64, 42.48], [-3.41, 10.33, 40.58], [-5.39, 5.36, 40.64], [-3.42, 3.96, 40.64], [-4.41, 4.67, 38.8], [-0.39, 8.2, 38.8], [-2.43, 9.64, 38.8], [-3.41, 10.33, 36.95], [-5.4, 5.36, 36.95], [-3.43, 3.97, 36.95], [-4.41, 4.67, 35.1], [-0.39, 8.2, 35.1], [-2.43, 9.64, 35.1], [-3.41, 10.33, 33.25], [-5.4, 5.36, 33.25], [-3.43, 3.97, 33.25], [-4.41, 4.67, 31.4], [-0.39, 8.2, 31.4], [-2.43, 9.64, 31.4], [-3.41, 10.38, 29.59], [-5.39, 5.38, 29.6], [-3.42, 3.95, 29.62], [-4.4, 4.64, 27.88], [-0.51, 8.23, 27.82], [-2.4, 9.89, 27.56], [-3.62, 10.35, 25.96], [-4.64, 6.58, 24.38], [-3.67, 4.08, 25.93]], "relaxed_positions_A": [[-4.01, 5.24, 7.49], [-2.01, 9.75, 6.81], [-2.0, 8.52, 8.93], [-4.01, 7.09, 9.05], [-4.01, 5.65, 11.05], [-2.0, 9.89, 11.01], [-2.0, 8.5, 13.03], [-4.01, 7.08, 13.03], [-4.01, 5.67, 15.04], [-6.01, 4.25, 15.04], [-2.0, 8.5, 17.04], [-4.01, 7.08, 17.04], [-4.01, 5.61, 19.01], [-2.03, 9.87, 19.1], [-2.05, 8.43, 21.14], [-4.03, 7.0, 20.99], [-4.16, 5.64, 23.02], [-2.04, 9.72, 23.27], [-4.01, 10.91, 7.49], [2.0, 4.08, 6.81], [2.0, 2.85, 8.93], [-0.0, 1.43, 9.05], [-4.01, 11.32, 11.05], [2.0, 4.22, 11.01], [2.0, 2.83, 13.03], [0.0, 1.42, 13.03], [0.0, 0.0, 15.04], [2.0, 4.25, 15.04], [2.0, 2.83, 17.04], [0.0, 1.42, 17.04], [3.99, 5.65, 19.01], [1.99, 4.24, 19.03], [-5.98, 8.42, 20.97], [-0.04, 1.42, 21.03], [-4.02, 10.83, 22.48], [2.02, 3.92, 23.08], [-0.0, 5.24, 7.49], [-2.01, 4.08, 6.81], [-2.0, 2.85, 8.93], [-0.0, 7.09, 9.05], [0.0, 5.65, 11.05], [-2.0, 4.22, 11.01], [-2.0, 2.83, 13.03], [0.0, 7.08, 13.03], [0.0, 5.67, 15.04], [-2.0, 4.25, 15.04], [-2.0, 2.83, 17.04], [0.0, 7.08, 17.04], [0.01, 5.7, 19.05], [-1.97, 4.25, 19.06], [-1.99, 2.94, 21.16], [0.05, 7.15, 21.03], [0.26, 5.64, 22.92], [-1.94, 4.47, 23.12], [-1.4, 4.69, 44.13], [0.6, 5.4, 44.39], [2.63, 3.97, 44.4], [1.61, 4.69, 42.66], [1.62, 2.56, 42.5], [-0.41, 3.99, 42.49], [-1.39, 4.69, 40.59], [0.63, 5.38, 40.65], [2.61, 3.99, 40.65], [1.61, 4.69, 38.81], [1.63, 2.55, 38.81], [-0.41, 3.99, 38.81], [-1.39, 4.69, 36.96], [0.63, 5.38, 36.96], [2.6, 3.99, 36.96], [1.61, 4.69, 35.11], [1.63, 2.55, 35.11], [-0.41, 3.99, 35.11], [-1.39, 4.69, 33.26], [0.63, 5.38, 33.26], [2.6, 3.99, 33.26], [1.61, 4.69, 31.41], [1.63, 2.55, 31.41], [-0.41, 3.99, 31.41], [-1.4, 4.73, 29.57], [0.63, 5.37, 29.61], [2.62, 3.99, 29.59], [1.64, 4.67, 27.84], [1.5, 2.59, 27.8], [-0.37, 4.26, 27.44], [-1.73, 4.69, 25.86], [0.69, 6.6, 24.3], [2.45, 4.2, 25.97], [-5.4, 7.52, 44.13], [-3.41, 8.23, 44.39], [-1.38, 6.8, 44.4], [-2.4, 7.52, 42.66], [-2.39, 5.39, 42.5], [-4.42, 6.83, 42.49], [-5.4, 7.52, 40.59], [-3.37, 8.21, 40.65], [-1.4, 6.82, 40.65], [-2.4, 7.52, 38.81], [-2.38, 5.38, 38.81], [-4.42, 6.83, 38.81], [-5.4, 7.52, 36.96], [-3.38, 8.22, 36.96], [-1.41, 6.83, 36.96], [-2.4, 7.52, 35.11], [-2.38, 5.38, 35.11], [-4.42, 6.83, 35.11], [-5.4, 7.52, 33.26], [-3.38, 8.22, 33.26], [-1.41, 6.83, 33.26], [-2.4, 7.52, 31.41], [-2.38, 5.38, 31.41], [-4.42, 6.83, 31.41], [-5.45, 7.52, 29.53], [-3.39, 8.22, 29.41], [-1.4, 6.8, 29.63], [-2.5, 7.56, 27.54], [-2.48, 5.44, 27.83], [-4.62, 6.73, 27.49], [-5.44, 7.71, 25.69], [-3.45, 8.37, 25.95], [-1.37, 6.7, 25.96], [0.61, 7.52, 44.13], [-1.4, 2.57, 44.39], [0.62, 1.14, 44.4], [-0.4, 1.86, 42.66], [3.62, 5.39, 42.5], [1.59, 6.83, 42.49], [0.61, 7.52, 40.59], [-1.37, 2.55, 40.65], [0.6, 1.15, 40.65], [-0.39, 1.85, 38.81], [3.63, 5.38, 38.81], [1.59, 6.83, 38.81], [0.61, 7.52, 36.96], [-1.38, 2.55, 36.96], [0.59, 1.16, 36.96], [-0.39, 1.85, 35.11], [3.63, 5.38, 35.11], [1.59, 6.83, 35.11], [0.61, 7.52, 33.26], [-1.38, 2.55, 33.26], [0.59, 1.16, 33.26], [-0.39, 1.85, 31.41], [3.63, 5.38, 31.41], [1.59, 6.83, 31.41], [0.56, 7.5, 29.53], [-1.37, 2.57, 29.35], [0.61, 1.15, 29.65], [-0.45, 1.95, 27.5], [3.57, 5.53, 27.79], [1.36, 6.72, 27.52], [0.48, 7.67, 25.86], [-1.49, 2.63, 25.91], [-7.26, 6.73, 25.8], [-3.4, 10.36, 44.13], [-5.41, 5.4, 44.39], [-3.38, 3.97, 44.4], [-4.4, 4.69, 42.66], [-0.39, 8.23, 42.5], [-2.42, 9.66, 42.49], [-3.4, 10.35, 40.59], [-5.38, 5.38, 40.65], [-3.4, 3.99, 40.65], [-4.4, 4.69, 38.81], [-0.37, 8.22, 38.81], [-2.41, 9.66, 38.81], [-3.4, 10.35, 36.96], [-5.38, 5.38, 36.96], [-3.41, 3.99, 36.96], [-4.4, 4.69, 35.11], [-0.37, 8.22, 35.11], [-2.41, 9.66, 35.11], [-3.4, 10.35, 33.26], [-5.38, 5.38, 33.26], [-3.41, 3.99, 33.26], [-4.4, 4.69, 31.41], [-0.37, 8.22, 31.41], [-2.41, 9.66, 31.41], [-3.4, 10.41, 29.57], [-5.37, 5.39, 29.61], [-3.4, 3.97, 29.62], [-4.39, 4.68, 27.87], [-0.52, 8.27, 27.83], [-2.4, 9.93, 27.55], [-3.62, 10.39, 25.93], [-4.63, 6.56, 24.41], [-3.68, 4.12, 25.93]], "largest_force_eV_per_A": 0.071}, "notes_on_the_results": {"warnings": ["In the slab of ZrO₂, the elements' potentials have shifted from the bulk's by amounts that differ by 0.42 eV, and their mean places its edges.", "The joined cell has rearranged, moving an atom of O in ZrO₂ by 2.0 Å, and another search could end elsewhere.", "The crystals have begun to react or mix, and the values include that. These atoms have lost at least half of their shortest bonds to their own crystal, and are bonded to the other: 2 O of ZrO₂ (from Zr to Al)."]}, "run_times": ["structure search with the learned potential PET-MAD and D3 (186 atoms): 642 s on 16 vCPUs (AMD EPYC).", "r²SCAN+rVV10 potentials and edges of a bulk crystal in our DFT code, 2 runs (2 to 3 atoms): 3 to 4 s each on 16 vCPUs (AMD EPYC).", "HSE06 band edges of a bulk crystal in our DFT code, 2 runs (2 to 3 atoms): 6 to 7 s each on 16 vCPUs (AMD EPYC, Intel Xeon).", "r²SCAN+rVV10 relaxation of a slab in our DFT code, 3 runs (54 to 186 atoms): 17 to 628 s each on 16 vCPUs (AMD EPYC, Intel Xeon).", "r²SCAN+rVV10 single point of a slab in our DFT code, 3 runs (54 to 186 atoms): 17 to 204 s each on 16 vCPUs (AMD EPYC)."]}